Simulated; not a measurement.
{"formula": "Ra3SrSn2O6", "space_group": "P-3m1", "property": "effective masses", "method": {"name": "r²SCAN without spin–orbit coupling or phonons, as the bare bands' conductivity masses, averaged over each edge's carriers at 300 K", "program": "The DFT code and BoltzTraP2 26.3.1", "known_error": "In our tests against HSE06 with spin–orbit coupling, r²SCAN's mean masses were 8% off for the electrons of 12 semiconductors and 13% off for the holes of nine, which were mostly too light."}, "notes": ["A carrier's mass is the harmonic mean over directions.", "The distance to the next band is the least at one k-point, among the states within 0.1 eV of the edge.", "The remaining notes are on the crystal's structure and ground state.", "Nearly all the compounds of Ra from which the hull is built are copies of like elements' compounds, so a missing competing phase is likelier than usual.", "The gap in r²SCAN is typically 20 to 30% too narrow, by our tests."], "structure": {"cell": {"a": 6.318, "c": 7.324}, "sites": [["Ra", "1a", 0, 0, 0], ["Ra", "2d", "1/3", "2/3", 0.3727], ["Sr", "1b", 0, 0, 0.5], ["Sn", "2d", "1/3", "2/3", 0.8498], ["O", "6i", 0.177, 0.823, 0.7003]], "relaxed_in": "r²SCAN", "starting_structure": "a guess, made by putting other elements into another crystal's structure, with its cell estimated from like compounds, by learned potentials and a fit to DFT's volumes"}, "values": {"electron_mass_mₑ": 0.66, "electron_masses_by_direction_mₑ": {"in the ab plane": 0.49, "along c": 1.9}, "electron_density_of_states_mass_mₑ": 1.2, "effective_density_of_conduction_states_at_300_K_per_cm3": 3.1e+19, "conduction_bottom_at": "K", "distance_to_the_next_conduction_band_eV": 1.85, "hole_mass_mₑ": 1.1, "hole_masses_by_direction_mₑ": {"in the ab plane": 0.81, "along c": 3.7}, "hole_density_of_states_mass_mₑ": 1.2, "effective_density_of_valence_states_at_300_K_per_cm3": 3.4e+19, "valence_top_at": "Γ", "distance_to_the_next_valence_band_eV": 0.73}, "ground_state": {"method": "r²SCAN", "program": "dft", "energy_above_hull_meV_per_atom": 0, "magnetic_order": "none"}, "run_times": {"this_property": ["r²SCAN single point with band energies (12 atoms, 4×4×4 k-mesh, bands at 38 k-points): 30 s on 4 vCPUs (Intel Xeon).", "r²SCAN single point with band energies, 4 runs (12 atoms, 4×4×4 k-mesh): from 31 s (bands at 251 k-points) to 40 s (bands at 320 k-points) on 16 vCPUs (Intel Xeon), summing to 2.4 min.", "BoltzTraP2, band interpolation and Boltzmann transport (12 atoms, 4 bands, 482 irreducible k-points): 4 s on 4 vCPUs (Intel Xeon).", "Together these used 40 vCPU-minutes."]}}